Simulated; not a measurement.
{"material": "R-3m Bi(0001) on P6₃/mmc MoSe₂(0001)", "family": "metals on semiconductors and insulators", "design": {"substrate": "MoSe2", "film": "Bi", "fit": 1}, "method": "One abrupt interface between two stoichiometric slabs in vacuum, at 0 K, with the film strained to the substrate. Indices are on the axes of each space group's standard setting. Each crystal was relaxed beforehand in r²SCAN+rVV10 in VASP. The learned potential PET-MAD ranked its faces and endings, and with D3 chose the arrangement, and but for magnetic metals and some other magnets set the film's thinning and inner displacements and each slab's far face, which DFT holds as they are. r²SCAN+rVV10 in our DFT code (PAW, 480 eV, dipole correction) relaxed up to 6 Å on each side of the interface, and the same atoms of each slab alone, for up to three pairs of endings. The values are those of the pair with the highest work of separation less the cost of its two cuts, which is the potential's less what the bare slabs gain in DFT. Band edges are those of the unstrained bulk crystals in HSE06, plus any spin–orbit shift from r²SCAN in VASP, lined up by the atoms' potentials in each slab's middle, and followed to the interface along any field there.", "check_against_measurements": {"summary": "The barriers were compared with published measurements on 249 pairs, whatever face was measured and with a pair's two barriers related by its measured gap, and were 0.45 eV off for electrons and 0.53 for holes (root mean square), with the largest misses on wide gaps. Their differences between two substrates under one metal beat predicting none, though for electrons only narrowly without the gaps of over 5 eV, but those between two metals on one substrate didn't: they were 0.44 eV off against 0.38, though 70% of those measured at 0.2 eV or more had the right sign. The works were compared with those of 62 pairs, mostly from liquid drops on ceramics or glass and then raised by 28% (the median by which the solid metals' calculated surface energies exceed their liquids' measured surface tensions), and were 0.76 J/m² too high on average, most of all on nitrides, SiC and diamond, and their differences were worse than predicting none (1.04 against 0.54 J/m²). The dipole is unchecked. Where two metals' barriers were calculated to differ by 0.65 eV or more, the measured difference was typically a third of that, so a ranking of metals is the calculation's, and may not hold in real contacts. The 25 electron barriers that were calculated at 0.6 eV or less, with 1.5 eV or more for holes, were 0.5 eV too low on average. About a fifth of the library was added after this comparison: most of its magnets, ordered alloys and semimetals, every crystal of over 24 atoms, and those with Pr, Nd or a noble gas. Eleven electron barriers with those metals, seven of them Cr's, were then 0.77 eV off, or 0.43 without Cr on BN, which was 2.2 eV too low. Three more were stopped unfinished.", "properties": {"electron barrier": {"bar": "missed, with an error in a change of substrate of 0.63 eV, against a bar of 0.40 and 1.31 for predicting no change", "least_change_taken_as_resolved": "0.65 eV"}, "hole barrier": {"bar": "missed, with an error in a change of substrate of 0.80 eV, against a bar of 0.40 and 1.71 for predicting no change", "least_change_taken_as_resolved": "0.8 eV"}}, "failed": {"a barrier's change between two metals on one substrate": "an error of 0.44 eV, against a bar of 0.40 and 0.38 for predicting no change", "work of separation": "an error in a change of 1.04 J/m², against a bar of 0.45 and 0.54 for predicting no change"}}, "known_limit": "Against measurements of liquid metals on crystals with a gap, this method's works of separation did worse than predicting no change. They are those of ideal, clean faces, and can be many times the measured ones, above all on diamond, SiC and nitrides.", "warnings": ["Nothing tests how far the two crystals would react in time, or whether this interface could be grown. Other faces, endings or oxygen contents can give very different values."], "caution": "Some of these results are doubtful; see the notes after them.", "substrate": {"formula": "MoSe2", "space_group": "P6_3/mmc", "lattice_lengths_A": [3.31, 3.31, 13.126], "face": "(0001)", "cells_in_the_ending": 1, "outer_planes_before_relaxing": "Se, Mo at 1.7 Å", "on_the_relaxed_bare_face": "each element's outermost atom lies at a depth of 0.0 Å for Se and 1.7 Å for Mo", "hse06_gap_eV": 1.4, "r2scan_rvv10_gap_without_spin_orbit_coupling_eV": 1.0, "spin_orbit_coupling_included": true, "bare_ionisation_energy_eV": 5.4, "bare_electron_affinity_eV": 4.0}, "film": {"formula": "Bi", "space_group": "R-3m", "lattice_lengths_A": [4.524, 4.524, 12.052], "face": "(0001)", "cells_in_the_ending": 1, "outer_planes_before_relaxing": "Bi, Bi at 1.6 Å", "note": "The lattice lengths are the unstrained crystal's, and the bare levels the strained film's.", "bare_work_function_eV": 3.86}, "fit": "4 cells of Bi(0001) on 7 of MoSe₂(0001), with [11-20] along [5-4-10], in 66.4 Å² and 108 atoms; the film is strained by −3.2% and −3.2% in the plane and +5.1% along its normal", "values": {"electron_barrier_eV": 0.28, "hole_barrier_eV": 1.12, "work_of_separation_J_per_m2": 0.3, "shortest_distance_across_A": 3.48, "interface_dipole_eV": -0.42}, "standard_errors": {}, "definitions": {"electron_barrier_eV": "The substrate's conduction edge less the Fermi level.", "hole_barrier_eV": "The Fermi level less the substrate's valence edge.", "work_of_separation_J_per_m2": "The energy to part the interface into two relaxed slabs, with the film still strained.", "shortest_distance_across_A": "The shortest distance between an atom of the substrate and one of the film.", "interface_dipole_eV": "How far joining raises the film's levels against the substrate's, from where a common vacuum level puts them."}, "search": ["the learned potential PET-MAD, with D3's dispersion, relaxed 32 placings, and has a work of separation of 0.37 J/m² for this one", "MoSe₂ ends, before relaxing and in one cell of its face, in Se, Mo at 1.7 Å", "Bi ends, before relaxing and in one cell of its face, in Bi, Bi at 1.6 Å"], "other_endings": [], "bonding": "shortest distance across 3.48 Å (Bi–Se, the film's atom first); contacts within 1.17 times their covalent radii and 0.7 Å of both atoms' shortest: none", "structure": {"cell_A": [[-1.655, 8.6, 0.0], [-6.62, -5.733, 0.0], [0.0, 0.0, 50.4]], "symbols": "Se Mo Se Se Mo Se Se Mo Se Se Mo Se Se Mo Se Se Mo Se Se Mo Se Se Mo Se Se Mo Se Se Mo Se Se Mo Se Se Mo Se Se Mo Se Se Mo Se Se Mo Se Se Mo Se Se Mo Se Se Mo Se Se Mo Se Se Mo Se Se Mo Se Se Mo Se Se Mo Se Se Mo Se Se Mo Se Se Mo Se Se Mo Se Se Mo Se Bi Bi Bi Bi Bi Bi Bi Bi Bi Bi Bi Bi Bi Bi Bi Bi Bi Bi Bi Bi Bi Bi Bi Bi", "substrate_atoms": 84, "positions_from_the_learned_potential_A": [[-3.31, -1.91, 6.88], [-4.96, -0.96, 8.53], [-3.31, -1.91, 10.18], [-4.96, -0.96, 13.46], [-3.31, -1.91, 15.12], [-4.96, -0.96, 16.78], [-3.31, -1.91, 20.03], [-4.96, -0.96, 21.69], [-3.31, -1.91, 23.35], [-4.96, -0.95, 26.64], [-3.31, -1.91, 28.3], [-4.98, -0.95, 29.95], [-4.96, 0.96, 6.88], [-6.62, 1.91, 8.53], [-4.96, 0.95, 10.18], [-6.62, 1.91, 13.46], [-4.96, 0.96, 15.12], [-6.62, 1.91, 16.78], [-4.96, 0.96, 20.03], [-6.62, 1.91, 21.69], [-4.96, 0.96, 23.35], [-6.62, 1.92, 26.64], [-4.97, 0.96, 28.3], [-6.63, 1.91, 29.95], [-1.65, 0.96, 6.88], [-3.31, 1.91, 8.53], [-1.65, 0.95, 10.18], [-3.31, 1.91, 13.46], [-1.66, 0.96, 15.12], [-3.31, 1.91, 16.78], [-1.66, 0.96, 20.03], [-3.31, 1.91, 21.69], [-1.66, 0.96, 23.35], [-3.31, 1.91, 26.64], [-1.65, 0.95, 28.3], [-3.3, 1.91, 29.95], [-3.31, 3.82, 6.88], [-4.96, 4.78, 8.53], [-3.31, 3.82, 10.18], [-4.96, 4.78, 13.46], [-3.31, 3.82, 15.12], [-4.96, 4.78, 16.78], [-3.31, 3.82, 20.03], [-4.96, 4.78, 21.69], [-3.31, 3.82, 23.35], [-4.97, 4.78, 26.64], [-3.32, 3.82, 28.29], [-4.96, 4.77, 29.95], [-6.62, 3.82, 6.88], [-6.62, -3.82, 8.53], [-6.62, 3.82, 10.18], [-6.62, -3.82, 13.46], [-6.62, 3.82, 15.12], [-6.62, -3.82, 16.78], [-6.62, 3.82, 20.03], [-6.62, -3.82, 21.69], [-6.62, 3.82, 23.35], [-6.62, -3.82, 26.64], [-6.62, 3.82, 28.3], [-6.61, -3.81, 29.94], [-6.62, -1.91, 6.88], [-1.65, 4.78, 8.53], [-6.62, -1.91, 10.18], [-1.66, 4.78, 13.46], [-6.62, -1.91, 15.12], [-1.66, 4.78, 16.78], [-6.62, -1.91, 20.03], [-1.66, 4.78, 21.69], [-6.62, -1.91, 23.35], [-1.66, 4.78, 26.64], [-6.62, -1.91, 28.28], [-1.66, 4.77, 29.91], [-1.65, 6.69, 6.88], [-1.65, -0.96, 8.53], [-1.65, 6.69, 10.18], [-1.66, -0.96, 13.46], [-1.66, 6.69, 15.12], [-1.66, -0.96, 16.78], [-1.66, 6.69, 20.03], [-1.66, -0.96, 21.69], [-1.66, 6.69, 23.35], [-1.66, -0.95, 26.64], [-1.66, 6.7, 28.29], [-1.66, -0.96, 29.95], [-5.76, -0.27, 43.52], [-3.28, 0.21, 41.85], [-4.1, -2.19, 39.22], [-5.75, -0.28, 37.55], [-4.1, 4.49, 34.95], [-4.09, -2.21, 33.26], [-6.59, 4.03, 43.52], [-4.11, 4.51, 41.85], [-4.93, 2.11, 39.22], [-6.58, 4.02, 37.55], [-3.28, 0.19, 34.92], [-4.93, 2.11, 33.27], [-2.45, 2.6, 43.52], [-6.59, -2.66, 41.85], [-0.79, 0.67, 39.22], [-2.45, 2.58, 37.55], [-7.4, 1.66, 34.97], [-0.79, 0.67, 33.26], [-3.28, 6.89, 43.52], [-7.42, 1.64, 41.85], [-1.62, 4.97, 39.22], [-3.28, 6.88, 37.55], [-6.57, -2.68, 34.94], [-1.61, 5.0, 33.32]], "relaxed_positions_A": [[-3.31, -1.91, 6.88], [-4.96, -0.96, 8.53], [-3.31, -1.91, 10.18], [-4.96, -0.96, 13.46], [-3.31, -1.91, 15.12], [-4.96, -0.96, 16.78], [-3.31, -1.91, 20.03], [-4.96, -0.96, 21.69], [-3.31, -1.91, 23.35], [-4.96, -0.95, 26.6], [-3.32, -1.91, 28.26], [-4.98, -0.95, 29.92], [-4.96, 0.96, 6.88], [-6.62, 1.91, 8.53], [-4.96, 0.95, 10.18], [-6.62, 1.91, 13.46], [-4.96, 0.96, 15.12], [-6.62, 1.91, 16.78], [-4.96, 0.96, 20.03], [-6.62, 1.91, 21.69], [-4.96, 0.96, 23.35], [-6.62, 1.92, 26.6], [-4.97, 0.96, 28.26], [-6.63, 1.91, 29.92], [-1.65, 0.96, 6.88], [-3.31, 1.91, 8.53], [-1.65, 0.95, 10.18], [-3.31, 1.91, 13.46], [-1.66, 0.96, 15.12], [-3.31, 1.91, 16.78], [-1.66, 0.96, 20.03], [-3.31, 1.91, 21.69], [-1.66, 0.96, 23.35], [-3.31, 1.91, 26.6], [-1.65, 0.95, 28.26], [-3.3, 1.91, 29.92], [-3.31, 3.82, 6.88], [-4.96, 4.78, 8.53], [-3.31, 3.82, 10.18], [-4.96, 4.78, 13.46], [-3.31, 3.82, 15.12], [-4.96, 4.78, 16.78], [-3.31, 3.82, 20.03], [-4.96, 4.78, 21.69], [-3.31, 3.82, 23.35], [-4.97, 4.78, 26.6], [-3.31, 3.82, 28.25], [-4.96, 4.77, 29.92], [-6.62, 3.82, 6.88], [-6.62, -3.82, 8.53], [-6.62, 3.82, 10.18], [-6.62, -3.82, 13.46], [-6.62, 3.82, 15.12], [-6.62, -3.82, 16.78], [-6.62, 3.82, 20.03], [-6.62, -3.82, 21.69], [-6.62, 3.82, 23.35], [-6.62, -3.83, 26.6], [-6.62, 3.82, 28.26], [-6.62, -3.81, 29.91], [-6.62, -1.91, 6.88], [-1.65, 4.78, 8.53], [-6.62, -1.91, 10.18], [-1.66, 4.78, 13.46], [-6.62, -1.91, 15.12], [-1.66, 4.78, 16.78], [-6.62, -1.91, 20.03], [-1.66, 4.78, 21.69], [-6.62, -1.91, 23.35], [-1.66, 4.78, 26.58], [-6.62, -1.91, 28.24], [-1.66, 4.77, 29.88], [-1.65, 6.69, 6.88], [-1.65, -0.96, 8.53], [-1.65, 6.69, 10.18], [-1.66, -0.96, 13.46], [-1.66, 6.69, 15.12], [-1.66, -0.96, 16.78], [-1.66, 6.69, 20.03], [-1.66, -0.96, 21.69], [-1.66, 6.69, 23.35], [-1.66, -0.95, 26.6], [-1.66, 6.69, 28.25], [-1.66, -0.96, 29.92], [-5.74, -0.22, 43.56], [-3.26, 0.26, 41.89], [-4.08, -2.14, 39.25], [-5.74, -0.24, 37.58], [-4.12, 4.46, 34.98], [-4.09, -2.25, 33.26], [-6.57, 4.08, 43.56], [-4.09, 4.56, 41.89], [-4.91, 2.16, 39.25], [-6.57, 4.06, 37.58], [-3.29, 0.16, 34.93], [-4.95, 2.09, 33.27], [-2.43, 2.65, 43.56], [-6.57, -2.6, 41.89], [-0.77, 0.73, 39.25], [-2.43, 2.63, 37.58], [-7.41, 1.64, 35.0], [-0.8, 0.64, 33.26], [-3.26, 6.95, 43.56], [-7.4, 1.69, 41.89], [-1.6, 5.03, 39.25], [-3.26, 6.93, 37.58], [-6.57, -2.72, 34.96], [-1.62, 4.97, 33.35]], "largest_force_eV_per_A": 0.032}, "notes_on_the_results": {"warnings": ["Bi has few states at its Fermi level, which its faces, strain or doping can therefore move, and it's calculated without spin–orbit coupling."]}, "run_times": ["structure search with the learned potential PET-MAD and D3 (108 atoms): 90 s on 16 vCPUs (AMD EPYC).", "r²SCAN+rVV10 potentials and edges of a bulk crystal in our DFT code (6 atoms): 5 s on 16 vCPUs (AMD EPYC).", "HSE06 band edges of a bulk crystal in our DFT code (6 atoms): 9 s on 16 vCPUs (AMD EPYC).", "r²SCAN+rVV10 relaxation of a slab in our DFT code, 3 runs (24 to 108 atoms): 34 to 189 s each on 16 vCPUs (Intel Xeon).", "r²SCAN+rVV10 single point of a slab in our DFT code (108 atoms): 255 s on 60 vCPUs (Intel Xeon).", "r²SCAN+rVV10 single point of a slab in our DFT code, 2 runs (24 to 84 atoms): 63 to 279 s each on 16 vCPUs (Intel Xeon)."]}